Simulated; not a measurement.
{"series": "Selective deposition: each precursor on a layer of BuCHCH₂ [1-hexene] on bare W(110)", "what_changes": "the precursor", "about": "These values are gathered from the members' own records, and the series may have further members that aren't given here. A pair of members is compared in the methods that have both. The methods disagree on it if two put it in opposite orders, each by more than any stated margin, and it's otherwise too close to tell if one is within that margin. Signs are counted likewise. A percentage is null where the mean size is within the margin. Agreement between methods doesn't show that they're right.", "quantities": [{"quantity": "the whole precursor's adsorption energy on the full layer, in eV", "methods_and_checks": ["Plane-wave PAW DFT on slabs in the DFT code. Learned potentials proposed the structures, r²SCAN+rVV10 converged them, and any other method is a single point on those. Energies have no zero-point terms. Each member has the fastest of its searched reactions, by transition-state theory at 250 °C and 10 Pa, so the sort can change along the series. A product can fall back until its by-product leaves, or until a further step uses it up, which is assumed to take a second. An H atom that splits off an arriving molecule on a metal is assumed not to return. The layer is one packing in a small periodic cell, on an ideal slab, and a missing molecule repeats in every cell. A real layer has a range of gaps, and boundaries and dirt, and can spread aside to make room. A co-reactant can also change it, as by hydrolysing a silane's remaining ligands. So these numbers don't say whether a real film grows. No barrier in a layer has been checked against a measurement. Forty cases on layers were searched again, from another seed and with twice the effort. In r²SCAN+rVV10, 76 bound states moved by 0.06 eV on average (5% of the binding), and three were lower by 0.2 to 0.9 eV. 126 reactions' tops moved by 0.15 eV (13% of their mean distance from the gas's level): 12 were lower by 0.2 to 1.3 eV, and 14 higher by 0.2 to 1.0. So the fastest rate at 250 °C moved over a hundredfold on 17 of 75 faces. Both searches share their potentials and their rules for sites, and can miss the same path. These are calculated steps on ideal slabs, and no forecast of whether or where a film grows, even where the methods agree. A rule that we built on such steps called 22 of 50 published cases of selective deposition rightly (44%), where always saying “no selectivity” gets 25."], "members": [{"member": "Hf(NMe₂)₄ [tetrakis(dimethylamido)hafnium]", "r²SCAN+rVV10": -0.88, "rev-vdW-DF2": -0.78, "optB88-vdW": -1.14}, {"member": "HfCl₄ [hafnium tetrachloride]", "r²SCAN+rVV10": -0.52, "rev-vdW-DF2": -0.45, "optB88-vdW": -0.66}, {"member": "MoCl₅ [molybdenum pentachloride]", "note": "It binds more strongly beyond a barrier to its entry. It's held by a transfer of charge, with no bond, and so this depends on its coverage.", "r²SCAN+rVV10": -2.31, "rev-vdW-DF2": -1.87, "optB88-vdW": -2.13}], "agreement": {"margin": 0.1, "all methods": {"on_each_member's_sign": {"agree": 3, "disagree": 0}, "on_each_pair's_order": {"agree": 3, "disagree": 0}}, "rev-vdW-DF2 against r²SCAN+rVV10": {"on_each_member's_sign": {"agree": 3, "disagree": 0}, "on_each_pair's_order": {"agree": 3, "disagree": 0}, "mean_difference": 0.203, "mean_absolute_difference_as_percent_of_the_mean_size": 16.4, "mean_absolute_difference_in_changes_between_members_as_percent_of_their_mean_size": 20.7}, "optB88-vdW against r²SCAN+rVV10": {"on_each_member's_sign": {"agree": 3, "disagree": 0}, "on_each_pair's_order": {"agree": 3, "disagree": 0}, "mean_difference": -0.0733, "mean_absolute_difference_as_percent_of_the_mean_size": 15.6, "mean_absolute_difference_in_changes_between_members_as_percent_of_their_mean_size": 24.6}}}, {"quantity": "the energy of the fastest reaction's top on the full layer, from the reactants, in eV", "methods_and_checks": ["Plane-wave PAW DFT on slabs in the DFT code. Learned potentials proposed the structures, r²SCAN+rVV10 converged them, and any other method is a single point on those. Energies have no zero-point terms. Each member has the fastest of its searched reactions, by transition-state theory at 250 °C and 10 Pa, so the sort can change along the series. A product can fall back until its by-product leaves, or until a further step uses it up, which is assumed to take a second. An H atom that splits off an arriving molecule on a metal is assumed not to return. The layer is one packing in a small periodic cell, on an ideal slab, and a missing molecule repeats in every cell. A real layer has a range of gaps, and boundaries and dirt, and can spread aside to make room. A co-reactant can also change it, as by hydrolysing a silane's remaining ligands. So these numbers don't say whether a real film grows. No barrier in a layer has been checked against a measurement. Forty cases on layers were searched again, from another seed and with twice the effort. In r²SCAN+rVV10, 76 bound states moved by 0.06 eV on average (5% of the binding), and three were lower by 0.2 to 0.9 eV. 126 reactions' tops moved by 0.15 eV (13% of their mean distance from the gas's level): 12 were lower by 0.2 to 1.3 eV, and 14 higher by 0.2 to 1.0. So the fastest rate at 250 °C moved over a hundredfold on 17 of 75 faces. Both searches share their potentials and their rules for sites, and can miss the same path. These are calculated steps on ideal slabs, and no forecast of whether or where a film grows, even where the methods agree. A rule that we built on such steps called 22 of 50 published cases of selective deposition rightly (44%), where always saying “no selectivity” gets 25."], "members": [{"member": "Hf(NMe₂)₄ [tetrakis(dimethylamido)hafnium]", "note": "Hf(NMe₂)₄ → C₈H₂₃HfN₄* + H*, by C–H scission. Somewhere on its path inhibitors have moved across the face, with no barrier calculated for that.", "r²SCAN+rVV10": 0.73, "rev-vdW-DF2": 0.91, "optB88-vdW": 0.54}, {"member": "HfCl₄ [hafnium tetrachloride]", "note": "No attack on the inhibitor was searched, since none of the usual sorts suits it and this precursor. The products of scission of its Hf–Cl bond didn't keep their bonds as DFT relaxed them."}, {"member": "MoCl₅ [molybdenum pentachloride]", "note": "MoCl₅ → MoCl₅*, between the inhibitors. Its top is a constrained structure, and no saddle. Somewhere on its path inhibitors have moved across the face, with no barrier calculated for that.", "r²SCAN+rVV10": -1.6, "rev-vdW-DF2": -1.03, "optB88-vdW": -1.26}], "agreement": {"margin": 0.1, "all methods": {"on_each_member's_sign": {"agree": 2, "disagree": 0}, "on_each_pair's_order": {"agree": 1, "disagree": 0}}, "rev-vdW-DF2 against r²SCAN+rVV10": {"on_each_member's_sign": {"agree": 2, "disagree": 0}, "on_each_pair's_order": {"agree": 1, "disagree": 0}, "mean_difference": 0.375, "mean_absolute_difference_as_percent_of_the_mean_size": 32.2, "mean_absolute_difference_in_changes_between_members_as_percent_of_their_mean_size": 16.7}, "optB88-vdW against r²SCAN+rVV10": {"on_each_member's_sign": {"agree": 2, "disagree": 0}, "on_each_pair's_order": {"agree": 1, "disagree": 0}, "mean_difference": 0.075, "mean_absolute_difference_as_percent_of_the_mean_size": 22.7, "mean_absolute_difference_in_changes_between_members_as_percent_of_their_mean_size": 22.7}}}, {"quantity": "the whole precursor's adsorption energy on the layer with one molecule missing, in eV", "methods_and_checks": ["Plane-wave PAW DFT on slabs in the DFT code. Learned potentials proposed the structures, r²SCAN+rVV10 converged them, and any other method is a single point on those. Energies have no zero-point terms. Each member has the fastest of its searched reactions, by transition-state theory at 250 °C and 10 Pa, so the sort can change along the series. A product can fall back until its by-product leaves, or until a further step uses it up, which is assumed to take a second. An H atom that splits off an arriving molecule on a metal is assumed not to return. The layer is one packing in a small periodic cell, on an ideal slab, and a missing molecule repeats in every cell. A real layer has a range of gaps, and boundaries and dirt, and can spread aside to make room. A co-reactant can also change it, as by hydrolysing a silane's remaining ligands. So these numbers don't say whether a real film grows. No barrier in a layer has been checked against a measurement. Forty cases on layers were searched again, from another seed and with twice the effort. In r²SCAN+rVV10, 76 bound states moved by 0.06 eV on average (5% of the binding), and three were lower by 0.2 to 0.9 eV. 126 reactions' tops moved by 0.15 eV (13% of their mean distance from the gas's level): 12 were lower by 0.2 to 1.3 eV, and 14 higher by 0.2 to 1.0. So the fastest rate at 250 °C moved over a hundredfold on 17 of 75 faces. Both searches share their potentials and their rules for sites, and can miss the same path. These are calculated steps on ideal slabs, and no forecast of whether or where a film grows, even where the methods agree. A rule that we built on such steps called 22 of 50 published cases of selective deposition rightly (44%), where always saying “no selectivity” gets 25."], "members": [{"member": "Hf(NMe₂)₄ [tetrakis(dimethylamido)hafnium]", "r²SCAN+rVV10": -0.94, "rev-vdW-DF2": -0.79, "optB88-vdW": -1.16}, {"member": "HfCl₄ [hafnium tetrachloride]", "note": "It binds more strongly beyond a barrier to its entry.", "r²SCAN+rVV10": -0.65, "rev-vdW-DF2": -0.56, "optB88-vdW": -0.77}, {"member": "MoCl₅ [molybdenum pentachloride]", "r²SCAN+rVV10": -2.72, "rev-vdW-DF2": -2.39, "optB88-vdW": -2.44}], "agreement": {"margin": 0.1, "all methods": {"on_each_member's_sign": {"agree": 3, "disagree": 0}, "on_each_pair's_order": {"agree": 3, "disagree": 0}}, "rev-vdW-DF2 against r²SCAN+rVV10": {"on_each_member's_sign": {"agree": 3, "disagree": 0}, "on_each_pair's_order": {"agree": 3, "disagree": 0}, "mean_difference": 0.19, "mean_absolute_difference_as_percent_of_the_mean_size": 13.2, "mean_absolute_difference_in_changes_between_members_as_percent_of_their_mean_size": 11.6}, "optB88-vdW against r²SCAN+rVV10": {"on_each_member's_sign": {"agree": 3, "disagree": 0}, "on_each_pair's_order": {"agree": 3, "disagree": 0}, "mean_difference": -0.02, "mean_absolute_difference_as_percent_of_the_mean_size": 14.4, "mean_absolute_difference_in_changes_between_members_as_percent_of_their_mean_size": 24.2}}}, {"quantity": "the energy of the fastest reaction's top on the layer with one molecule missing, from the reactants, in eV", "methods_and_checks": ["Plane-wave PAW DFT on slabs in the DFT code. Learned potentials proposed the structures, r²SCAN+rVV10 converged them, and any other method is a single point on those. Energies have no zero-point terms. Each member has the fastest of its searched reactions, by transition-state theory at 250 °C and 10 Pa, so the sort can change along the series. A product can fall back until its by-product leaves, or until a further step uses it up, which is assumed to take a second. An H atom that splits off an arriving molecule on a metal is assumed not to return. The layer is one packing in a small periodic cell, on an ideal slab, and a missing molecule repeats in every cell. A real layer has a range of gaps, and boundaries and dirt, and can spread aside to make room. A co-reactant can also change it, as by hydrolysing a silane's remaining ligands. So these numbers don't say whether a real film grows. No barrier in a layer has been checked against a measurement. Forty cases on layers were searched again, from another seed and with twice the effort. In r²SCAN+rVV10, 76 bound states moved by 0.06 eV on average (5% of the binding), and three were lower by 0.2 to 0.9 eV. 126 reactions' tops moved by 0.15 eV (13% of their mean distance from the gas's level): 12 were lower by 0.2 to 1.3 eV, and 14 higher by 0.2 to 1.0. So the fastest rate at 250 °C moved over a hundredfold on 17 of 75 faces. Both searches share their potentials and their rules for sites, and can miss the same path. These are calculated steps on ideal slabs, and no forecast of whether or where a film grows, even where the methods agree. A rule that we built on such steps called 22 of 50 published cases of selective deposition rightly (44%), where always saying “no selectivity” gets 25."], "members": [{"member": "Hf(NMe₂)₄ [tetrakis(dimethylamido)hafnium]", "note": "Hf(NMe₂)₄ → C₈H₂₃HfN₄* + H*, by C–H scission.", "r²SCAN+rVV10": -0.02, "rev-vdW-DF2": 0.18, "optB88-vdW": -0.08}, {"member": "HfCl₄ [hafnium tetrachloride]", "note": "HfCl₄ → HfCl₃* + Cl*. Its top is a constrained structure, and no saddle. Somewhere on its path inhibitors have moved across the face, with no barrier calculated for that.", "r²SCAN+rVV10": -0.55, "rev-vdW-DF2": -0.34, "optB88-vdW": -0.49}, {"member": "MoCl₅ [molybdenum pentachloride]", "note": "MoCl₅ → MoCl₄* + Cl*. Somewhere on its path inhibitors have moved across the face, with no barrier calculated for that.", "r²SCAN+rVV10": -2.63, "rev-vdW-DF2": -2.29, "optB88-vdW": -2.44}], "agreement": {"margin": 0.1, "all methods": {"on_each_member's_sign": {"agree": 2, "disagree": 0, "too_close_to_tell": 1}, "on_each_pair's_order": {"agree": 3, "disagree": 0}}, "rev-vdW-DF2 against r²SCAN+rVV10": {"on_each_member's_sign": {"agree": 2, "disagree": 0, "too_close_to_tell": 1}, "on_each_pair's_order": {"agree": 3, "disagree": 0}, "mean_difference": 0.25, "mean_absolute_difference_as_percent_of_the_mean_size": 23.4, "mean_absolute_difference_in_changes_between_members_as_percent_of_their_mean_size": 5.4}, "optB88-vdW against r²SCAN+rVV10": {"on_each_member's_sign": {"agree": 2, "disagree": 0, "too_close_to_tell": 1}, "on_each_pair's_order": {"agree": 3, "disagree": 0}, "mean_difference": 0.0633, "mean_absolute_difference_as_percent_of_the_mean_size": 9.7, "mean_absolute_difference_in_changes_between_members_as_percent_of_their_mean_size": 9.6}}}]}